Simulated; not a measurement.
{"formula": "Nb3Ga2C", "space_group": "P4_132", "property": "plasma frequency and Fermi velocity", "method": {"name": "r²SCAN", "program": "The DFT code and BoltzTraP2 26.3.1", "known_error": "In our tests on 28 metals, its plasma frequencies missed the measured ones by 13% in the median and were mostly too high, most of all in the magnets Fe and FeSn, at 1.7 and 2.6 times the measured."}, "notes": ["BoltzTraP2 interpolated the bands from 168 irreducible k-points. The sums over the Fermi surface are at 300 K, without spin–orbit coupling. The plasma frequency is Drude's, unscreened. All electrons are taken to have one mean free path λ, which isn't calculated. Correlations that make electrons heavier are left out."], "values": {"plasma_frequency_eV": 2.02, "rms_fermi_velocity_1e5_m_per_s": 3.04, "resistivity_times_mean_free_path_1e-16_ohm_m2": 38.6}, "structure": {"cell": {"a": 7.058}, "sites": [["Nb", "12d", 0.125, 0.2053, 0.4553], ["Ga", "8c", 0.0693, 0.0693, 0.0693], ["C", "4a", 0.375, 0.375, 0.375]], "relaxed_in": "r²SCAN", "starting_structure": "a guess, made by putting other elements into another crystal's structure, and relaxing or resizing it with learned potentials"}, "ground_state": {"method": "r²SCAN", "program": "dft", "energy_above_hull_meV_per_atom": 30, "magnetic_order": "none"}, "notes_on_the_results": {"notes": ["On their own k-mesh, these sums have 0.25 states per eV and atom at the Fermi level."]}, "run_times": {"this_property": ["r²SCAN single point with band energies, 7 runs (24 atoms, 128 k-points): from 10 s (bands at 19 k-points) to 2.4 min (bands at 320 k-points) on 16 vCPUs, summing to 7.8 min.", "BoltzTraP2, band interpolation and Boltzmann transport, 4 runs (24 atoms): from 2 s (6 bands, 19 irreducible k-points) to 3 s (7 bands, 168 irreducible k-points) on 4 vCPUs (AMD EPYC), summing to 9 s.", "Together these used 2.1 vCPU-hours."]}}